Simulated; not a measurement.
{"series": "Wet etching by HF₂⁻, with no further water molecules: Si–NHSiH₃, with NH₂ or F on the centre", "what_changes": "the number of F groups on the centre", "about": "These values are gathered from the members' own records, and the series may have further members that aren't given here. A pair of members is compared in the methods that have both. The methods disagree on it if two put it in opposite orders, each by more than any stated margin, and it's otherwise too close to tell if one is within that margin. Signs are counted likewise. A percentage is null where the mean size is within the margin. Agreement between methods doesn't show that they're right.", "quantities": [{"quantity": "the free-energy barrier at 25 °C, in kJ/mol, as the largest rise from the separate reactants, their complex or an intermediate", "methods_and_checks": ["Each cluster is a free molecule, whose name gives the bond that breaks after a dash, or as atoms 1 and 2 of its SMILES, and one step's rate isn't a film's etch rate. The functionals' values are def2-TZVPD single points by PySCF 2.15.1, in SMD water unless another continuum is named, on B3LYP-D4's structures, which a learned potential proposed, and with B3LYP-D4's vibrations. Any CCSD(T) is Psi4 1.11's DLPNO, with MP2's correction to the basis limit and ωB97M-V's solvation. The separate reactants are the cluster alone, and the etchant with its waters, each at 1 mol/L but for water, which is pure. Every method's barrier is along the path whose top is the lowest found by ωB97M-V, though it may start from a minimum beside that path, and every method's highest free energy is on that same path, which needn't be the lowest by the other methods. These calculations missed their check against measurements. ωB97M-V's barriers are 13 kJ/mol (17%) off on average for molecules in water, and order 49 of 53 clearly different pairs rightly, but its differences are about as far off as the measured ones are large. Against films' etch rates it's 27 kJ/mol (30%) off for Si, Ge and their compounds, and 44 (54%) too low for metals' oxides. It orders only 24 of 35 clear pairs of films rightly, and wrongly makes nitride faster than silica in dilute HF, and Ge slower than Si in H₂O₂.", "The continuum alone hydrates a small ion too weakly, so with few waters the separate reactants lie too high, by tens of kJ/mol where there are none, and the levels above them are too low. The barrier can still be much higher, with so little water to carry a proton or hydrate the group that leaves."]}, {"quantity": "the path's highest free energy above the separate reactants at 25 °C, in kJ/mol", "methods_and_checks": ["Each cluster is a free molecule, whose name gives the bond that breaks after a dash, or as atoms 1 and 2 of its SMILES, and one step's rate isn't a film's etch rate. The functionals' values are def2-TZVPD single points by PySCF 2.15.1, in SMD water unless another continuum is named, on B3LYP-D4's structures, which a learned potential proposed, and with B3LYP-D4's vibrations. Any CCSD(T) is Psi4 1.11's DLPNO, with MP2's correction to the basis limit and ωB97M-V's solvation. The separate reactants are the cluster alone, and the etchant with its waters, each at 1 mol/L but for water, which is pure. Every method's barrier is along the path whose top is the lowest found by ωB97M-V, though it may start from a minimum beside that path, and every method's highest free energy is on that same path, which needn't be the lowest by the other methods. These calculations missed their check against measurements. ωB97M-V's barriers are 13 kJ/mol (17%) off on average for molecules in water, and order 49 of 53 clearly different pairs rightly, but its differences are about as far off as the measured ones are large. Against films' etch rates it's 27 kJ/mol (30%) off for Si, Ge and their compounds, and 44 (54%) too low for metals' oxides. It orders only 24 of 35 clear pairs of films rightly, and wrongly makes nitride faster than silica in dilute HF, and Ge slower than Si in H₂O₂.", "The continuum alone hydrates a small ion too weakly, so with few waters the separate reactants lie too high, by tens of kJ/mol where there are none, and the levels above them are too low. The barrier can still be much higher, with so little water to carry a proton or hydrate the group that leaves."], "members": [{"member": "Si(NH₂)₂F–NHSiH₃", "ωB97M-V": 34.4, "PBE0-D3(BJ)": 47.0, "r²SCAN-D4": 35.9, "LC-ωPBE-D3(BJ)": 48.1, "CCSD(T)": 32.6, "ωB97M-V in C-PCM": 34.6}, {"member": "SiF₃–NHSiH₃", "ωB97M-V": 14.9, "PBE0-D3(BJ)": 17.0, "r²SCAN-D4": 11.7, "LC-ωPBE-D3(BJ)": 20.0, "CCSD(T)": 16.0, "ωB97M-V in C-PCM": 15.6}], "agreement": {"margin": 4.0, "all methods": {"on_each_member's_sign": {"agree": 2, "disagree": 0}, "on_each_pair's_order": {"agree": 1, "disagree": 0}}, "PBE0-D3(BJ) against ωB97M-V": {"on_each_member's_sign": {"agree": 2, "disagree": 0}, "on_each_pair's_order": {"agree": 1, "disagree": 0}, "mean_difference": 7.35, "mean_absolute_difference_as_percent_of_the_mean_size": 29.8, "mean_absolute_difference_in_changes_between_members_as_percent_of_their_mean_size": 53.8}, "r²SCAN-D4 against ωB97M-V": {"on_each_member's_sign": {"agree": 2, "disagree": 0}, "on_each_pair's_order": {"agree": 1, "disagree": 0}, "mean_difference": -0.85, "mean_absolute_difference_as_percent_of_the_mean_size": 9.5, "mean_absolute_difference_in_changes_between_members_as_percent_of_their_mean_size": 24.1}, "LC-ωPBE-D3(BJ) against ωB97M-V": {"on_each_member's_sign": {"agree": 2, "disagree": 0}, "on_each_pair's_order": {"agree": 1, "disagree": 0}, "mean_difference": 9.4, "mean_absolute_difference_as_percent_of_the_mean_size": 38.1, "mean_absolute_difference_in_changes_between_members_as_percent_of_their_mean_size": 44.1}, "CCSD(T) against ωB97M-V": {"on_each_member's_sign": {"agree": 2, "disagree": 0}, "on_each_pair's_order": {"agree": 1, "disagree": 0}, "mean_difference": -0.35, "mean_absolute_difference_as_percent_of_the_mean_size": 5.9, "mean_absolute_difference_in_changes_between_members_as_percent_of_their_mean_size": 14.9}, "ωB97M-V in C-PCM against ωB97M-V": {"on_each_member's_sign": {"agree": 2, "disagree": 0}, "on_each_pair's_order": {"agree": 1, "disagree": 0}, "mean_difference": 0.45, "mean_absolute_difference_as_percent_of_the_mean_size": 1.8, "mean_absolute_difference_in_changes_between_members_as_percent_of_their_mean_size": 2.6}}}]}